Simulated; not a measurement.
{"subject": "Segregation of Sb to the Σ5 (310)[001] symmetric tilt boundary of Mo (bcc)", "series": ["Guests at the Σ5 (310)[001] symmetric tilt boundary of Mo (bcc), in which the guest changes", "Sb at the grain boundaries of Mo (bcc), in which the boundary changes", "Sb at the Σ5 (310)[001] symmetric tilt boundary of bcc metals, in which the host changes"], "method": "Plane-wave PAW r²SCAN, at a cutoff of 450 eV, with no spin–orbit coupling, zero-point energy or entropy. The periodic cell has 130 sites and one guest for every 0.78 nm² of the boundary, 9.3 Å from its images. Its size is fixed, and its second boundary, whose atoms are held, is 13.2 Å away. The learned potential PET-MAD proposed forms at the boundary from 19 starts. r²SCAN relaxed 4 of those forms, mostly the likeliest to be lowest. The perfect crystal, in a cell of 128 sites, was searched likewise. The starts had the guest both on sites and in holes, and an atom that it replaces goes to the perfect crystal. A guest beside a vacancy wasn't tried, and a large one may lie lower there. Relaxations ran to 0.015 eV/Å, looser than the program's default, on 5 k-points with a Gaussian smearing of 0.25 eV. Each energy is a single point on 26 k-points, at a smearing of 0.15 eV, with a search for lower electronic states, extrapolated to no smearing. In those the program solves a few k-points and interpolates to the rest, which isn't its default, and the search's trials take a coarser mesh. The other cells' meshes are about as dense. The other methods are such single points on r²SCAN's lowest structures, scaled to their own volume of Mo: PBEsol (300 eV, lengths × 0.9932) and RPBE (300 eV, lengths × 1.008). Neighbours are an element's atoms up to 1.25 times as far as its nearest. A segregation energy is a form's energy less that of the guest's lowest form in the perfect crystal, so a negative one means that the boundary binds it. Whether the guest would dissolve or precipitate isn't tested.", "known_errors": "In our tests on 14 cases in metals, twice the area moved the lowest segregation energy by 0.04 eV on average (6% of the mean size, and at most 0.20 eV), and the change in the work of separation by 0.05 eV on average (5% of the mean size, and at most 0.39 eV). Harder searches on other potentials found a form over 0.05 eV lower, in the bulk or at the boundary, in none of 40 random cases, and on the faces in 1 of 40.", "lab_check": "This sort missed its lab check, of segregation energies in metals. Differences between guests' enthalpies in one metal were off by 0.43 eV, or 139% of their measured size. The median of three of our higher-energy boundaries stood for a polycrystal. Ours is the lowest site's energy at 0 K, while a measurement is made hot, and averages over many sites.", "clean_boundary": {"method": "r²SCAN", "crystal": "bcc", "sigma": 5, "disorientation_deg": 36.87, "energy_J_m2": 1.835, "excess_volume_A": 0.24, "work_of_separation_J_m2": 4.91, "roomiest_hole_radius_A": 2.19, "roomiest_hole_radius_in_the_bulk_A": 1.76, "repeat_in_coincidence_cells": 1, "found_by": "A search of 1,734 trials on interatomic potentials, ranked by the learned PET-MAD, varied the grains' slide, the boundary's number of atoms and its repeat, at the crystal's composition. r²SCAN relaxed the lowest candidates, and this is the lowest of those that ended soundly, or the simplest that ties with it."}, "in_the_perfect_crystal": [{"form": "in place of Mo", "r²SCAN": {"site_without_the_guest": {"neighbours": "14 Mo at a mean 2.91 Å", "Voronoi_volume_A3": 15.6}, "guest_to_neighbours_A": {"Mo": [2.79, 2.79, 2.79, 2.79, 2.8, 2.8, 2.8, 2.8, 3.15, 3.15, 3.15, 3.15, 3.15, 3.15]}, "guest_Voronoi_volume_A3": 16.5, "largest_move_of_the_host_A": 0.07, "guest_Bader_charge_e": -0.5}}], "at_the_boundary": [{"form": "in place of Mo, on the plane (the roomiest site)", "such_places_per_nm2": 6.37, "r²SCAN": {"site_without_the_guest": {"neighbours": "12 Mo at a mean 2.95 Å", "Voronoi_volume_A3": 17.3}, "guest_to_neighbours_A": {"Mo": [2.68, 2.68, 2.78, 2.78, 3.01, 3.01, 3.09, 3.09, 3.17, 3.18, 3.22, 3.22]}, "guest_Voronoi_volume_A3": 18.4, "largest_move_of_the_host_A": 0.11, "guest_Bader_charge_e": -0.47, "segregation_energy_eV": -0.81}}, {"form": "in place of Mo, 1.2 Å from the plane", "such_places_per_nm2": 12.74, "r²SCAN": {"site_without_the_guest": {"neighbours": "11 Mo at a mean 2.87 Å", "Voronoi_volume_A3": 16.4}, "guest_to_neighbours_A": {"Mo": [2.61, 2.73, 2.74, 2.77, 2.79, 2.8, 3.1, 3.12, 3.12, 3.13, 3.18, 3.23]}, "guest_Voronoi_volume_A3": 17.6, "largest_move_of_the_host_A": 0.13, "guest_Bader_charge_e": -0.49, "segregation_energy_eV": -0.65}}, {"form": "in place of Mo, 2.1 Å from the plane", "such_places_per_nm2": 12.74, "r²SCAN": {"site_without_the_guest": {"neighbours": "13 Mo at a mean 2.90 Å", "Voronoi_volume_A3": 16.0}, "guest_to_neighbours_A": {"Mo": [2.72, 2.73, 2.78, 2.82, 2.83, 2.84, 2.86, 3.0, 3.1, 3.11, 3.16, 3.2, 3.21]}, "guest_Voronoi_volume_A3": 17.2, "largest_move_of_the_host_A": 0.13, "guest_Bader_charge_e": -0.55, "segregation_energy_eV": -0.38}}, {"form": "in place of Mo, 3.1 Å from the plane (the tightest site)", "such_places_per_nm2": 12.74, "r²SCAN": {"site_without_the_guest": {"neighbours": "13 Mo at a mean 2.88 Å", "Voronoi_volume_A3": 15.6}, "guest_to_neighbours_A": {"Mo": [2.74, 2.76, 2.79, 2.79, 2.8, 2.8, 2.81, 2.81, 3.12, 3.13, 3.15, 3.16, 3.16, 3.35]}, "guest_Voronoi_volume_A3": 16.5, "largest_move_of_the_host_A": 0.11, "guest_Bader_charge_e": -0.5, "segregation_energy_eV": 0.02}}], "lowest_form": {"segregation_energy_eV": {"r²SCAN": -0.81, "PBEsol": -0.82, "RPBE": -0.83}, "agreement": "The methods agree on the sign. In r²SCAN, PBEsol and RPBE the boundary binds the guest. They span 0.02 eV, or 2% of the largest."}, "cohesion": {"method": "The cell is parted at the weakest cut that was found for the clean boundary (others may be as weak) by 13 Å of vacuum, with a dipole correction, and relaxed. The change in the work of separation is the guest's energy on the faces less that in its lowest form at the boundary (Rice and Wang's measure), so a positive one strengthens it and a negative one embrittles it. This is ideal brittle parting, with no plasticity, and it matters only as far as the guest gathers there. r²SCAN relaxed 3 of the potential's forms on the faces.", "lab_check": "This sort passed its lab check, of the sign of a guest's effect on cohesion in metals. Most of those measurements are loose, and the size of the change is unchecked.", "with_the_guest_in_its_lowest_form_on_or_just_under_either_face": {"form": "added, 1.3 Å beyond the outermost plane of a face", "r²SCAN": {"guest_to_neighbours_A": {"Mo": [2.81, 2.82, 2.88, 2.88, 3.16, 3.19]}, "largest_move_of_the_host_A": 0.06, "guest_Bader_charge_e": -0.61, "change_in_work_function_eV": 0.21, "segregation_energy_eV": -3.44}, "change_in_work_of_separation_eV_per_guest": {"r²SCAN": -2.63, "PBEsol": -2.44, "RPBE": -2.46}, "at_this_coverage": {"r²SCAN": {"J_m2": -0.54, "percent_of_the_clean_work": -10.9}}, "agreement": "The methods agree on the sign. In r²SCAN, PBEsol and RPBE it lowers the work of separation of the boundary. They span 0.19 eV, or 7% of the largest."}, "with_the_guest_left_where_that_cut_finds_it": {"form": "in place of Mo, 0.5 Å beyond the outermost plane of a face", "r²SCAN": {"site_without_the_guest": {"neighbours": "7 Mo at a mean 2.79 Å"}, "guest_off_that_site_A": 0.51, "guest_to_neighbours_A": {"Mo": [2.9, 2.9, 2.93, 2.93, 3.12, 3.16, 3.16, 3.37]}, "largest_move_of_the_host_A": 0.09, "guest_Bader_charge_e": -0.56, "change_in_work_function_eV": 0.07, "segregation_energy_eV": -3.39}, "change_in_work_of_separation_eV_per_guest": {"r²SCAN": -2.57, "PBEsol": -2.44, "RPBE": -2.4}, "at_this_coverage": {"r²SCAN": {"J_m2": -0.52, "percent_of_the_clean_work": -10.7}}, "agreement": "The methods agree on the sign. In r²SCAN, PBEsol and RPBE it lowers the work of this parting, which isn't the easiest. They span 0.17 eV, or 7% of the largest."}}, "structure": {"about": "The lowest form at the boundary, relaxed in r²SCAN, in Å, from the guest outwards. The boundary is normal to z.", "cell": [[7.877, 4.982, 0.0], [-7.877, 4.982, 0.0], [0.0, 0.0, 26.391]], "atoms": "Sb 0.00 0.00 0.00; Mo -1.27 0.80 2.22; Mo 1.28 0.80 -2.22; Mo 1.18 -2.20 -1.23; Mo -1.17 -2.20 1.23; Mo -1.92 0.79 -2.18; Mo 1.92 0.79 2.18; Mo 0.42 2.81 1.21; Mo -0.42 2.81 -1.21; Mo -3.17 -0.16 -0.03; Mo 3.17 -0.17 0.03; Mo -2.00 -2.20 -1.21; Mo 2.01 -2.21 1.21; Mo -0.36 -1.20 -3.15; Mo 0.36 -1.19 3.15; Mo -2.73 2.78 1.22; Mo 2.73 2.78 -1.21; Mo 2.81 -1.18 -3.12; Mo -2.82 -1.18 3.12; Mo -0.33 1.80 -4.15; Mo 0.33 1.80 4.15; Mo -0.31 -4.19 -2.11; Mo 0.31 -4.19 2.11; Mo 3.50 -1.19 3.14; Mo -3.51 -1.19 -3.13; Mo -4.42 0.80 2.11; Mo 4.42 0.80 -2.11; Mo -4.31 -2.19 1.19; Mo 4.32 -2.19 -1.19; Mo 1.23 3.81 -3.12; Mo -1.23 3.81 3.12; Mo 1.25 -0.19 -5.13; Mo -1.24 -0.19 5.14; Mo 2.83 1.80 -4.15; Mo -2.83 1.80 4.16; Mo 1.25 -3.19 -4.13; Mo -1.25 -3.19 4.13; Mo -1.91 -0.19 -5.13; Mo 1.91 -0.19 5.13; Mo -5.05 0.79 -2.12; Mo 5.05 0.79 2.12; Mo -1.91 -3.20 -4.13; Mo 1.91 -3.19 4.14; Mo -3.48 1.79 -4.12; Mo 3.48 1.79 4.13; Mo -6.28 -0.16 0.00; Mo 6.29 -0.16 0.00; Mo -0.33 -2.18 -6.10; Mo 0.33 -2.18 6.11; Mo 4.40 -0.19 -5.11; Mo -4.39 -0.19 5.11; Mo 1.24 2.80 -6.11; Mo 5.97 -1.17 -3.12; Mo -5.97 -1.17 3.12; Mo -1.24 2.80 6.11; Mo -1.91 2.80 -6.10; Mo 1.91 2.80 6.11; Mo 2.81 -2.18 -6.11; Mo -2.82 -2.18 6.11; Mo -0.34 0.80 -7.12; Mo 0.33 0.80 7.12; Mo -5.06 -0.19 -5.11; Mo 5.06 -0.19 5.11; Mo -3.49 -2.18 -6.11; Mo 3.48 -2.18 6.12; Mo 2.82 0.80 -7.12; Mo -2.82 0.80 7.12; Mo -3.49 0.81 -7.11; Mo 3.48 0.81 7.11; Mo 1.24 -1.19 -8.11; Mo -1.24 -1.19 8.11; Mo 1.24 -4.18 -7.11; Mo -1.24 -4.18 7.12; Mo -1.91 -1.19 -8.10; Mo 1.91 -1.19 8.11; Mo -0.33 3.79 -8.10; Mo 0.33 3.79 8.11; Mo 7.55 -0.19 -5.11; Mo -7.55 -0.19 5.11; Mo 4.40 -1.19 -8.10; Mo -4.39 -1.19 8.11; Mo 5.97 0.80 -7.11; Mo -5.97 0.80 7.11; Mo 1.24 1.81 -9.09; Mo -1.24 1.81 9.09; Mo -1.91 1.81 -9.09; Mo 1.91 1.81 9.09; Mo -5.06 -1.19 -8.10; Mo 5.06 -1.19 8.11; Mo -0.33 -3.17 -9.09; Mo 0.33 -3.17 9.09; Mo 2.82 -3.17 -9.09; Mo -2.82 -3.17 9.09; Mo -0.34 -0.20 -10.09; Mo 0.34 -0.20 10.10; Mo 4.39 1.81 -9.09; Mo -4.40 1.81 9.09; Mo 2.81 -0.20 -10.09; Mo -2.81 -0.20 10.10; Mo -3.49 -0.20 -10.09; Mo 3.49 -0.20 10.09; Mo 1.25 -2.17 -11.09; Mo -1.26 -2.17 11.09; Mo -0.32 2.81 -11.09; Mo 0.32 2.81 11.09; Mo -1.90 -2.17 -11.09; Mo 1.89 -2.17 11.09; Mo 5.96 -0.20 -10.09; Mo -5.96 -0.20 10.09; Mo 2.83 2.81 -11.09; Mo -2.83 2.81 11.09; Mo -6.64 -0.20 -10.09; Mo 6.64 -0.20 10.09; Mo 1.15 0.82 -12.00; Mo -1.15 0.82 12.00; Mo 4.40 -2.17 -11.09; Mo -4.41 -2.17 11.09; Mo -2.00 0.82 -12.00; Mo 2.00 0.82 12.00; Mo -0.42 -4.17 -12.00; Mo 0.42 -4.17 12.00; Mo 4.30 0.82 -12.00; Mo -4.31 0.82 12.00; Mo -5.15 0.82 -12.00; Mo 5.15 0.82 12.00; Mo 0.00 -1.22 -13.19; Mo 3.15 -1.22 -13.19; Mo -3.15 -1.22 -13.19; Mo 1.57 3.76 -13.19; Mo -1.58 3.76 -13.19"}, "run_times": ["relaxations with the learned potential PET-MAD, which propose the guest's sites, 3 runs (128 to 130 atoms): 89 to 130 s each on 16 vCPUs (AMD EPYC, Intel Xeon).", "r²SCAN relaxation, 11 runs (128 to 130 atoms): 177 to 495 s each on 8 vCPUs (AMD EPYC, Intel Xeon).", "r²SCAN single point, with a search for lower electronic states, in the DFT code, 7 runs (128 to 130 atoms): 340 to 1,311 s each on 16 vCPUs (AMD EPYC, AMD EPYC 9755, Intel Xeon).", "PBEsol stresses of the perfect crystal, for its lattice, in the DFT code (1 atoms): 5 s on 16 vCPUs (AMD EPYC).", "PBEsol single point, with a search for lower electronic states, in the DFT code, 3 runs (128 to 130 atoms): 144 to 283 s each on 16 vCPUs (AMD EPYC, Intel Xeon).", "RPBE stresses of the perfect crystal, for its lattice, in the DFT code (1 atoms): 4 s on 16 vCPUs (AMD EPYC).", "RPBE single point, with a search for lower electronic states, in the DFT code, 3 runs (128 to 130 atoms): 100 to 684 s each on 16 vCPUs (AMD EPYC, Intel Xeon).", "PBEsol single point, with a search for lower electronic states, in the DFT code, 3 runs (130 to 131 atoms): 20 to 28 s each on one H100.", "RPBE single point, with a search for lower electronic states, in the DFT code, 3 runs (130 to 131 atoms): 19 to 32 s each on one H100.", "r²SCAN relaxation, 4 runs (130 to 131 atoms): 17 to 19 s each on one H100.", "r²SCAN single point, with a search for lower electronic states, in the DFT code (130 atoms): 69 s on one H200.", "r²SCAN single point, with a search for lower electronic states, in the DFT code, 2 runs (130 to 131 atoms): 76 to 89 s each on one H100.", "PBEsol single point, with a search for lower electronic states, in the DFT code (130 atoms): 28 s on one H200.", "RPBE single point, with a search for lower electronic states, in the DFT code (130 atoms): 28 s on one H200."]}